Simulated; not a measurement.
{"formula": "RaSr2Sb2", "space_group": "P-3m1", "property": "Bader charges", "method": {"name": "r²SCAN+rVV10, with Bader's analysis of the density", "program": "our DFT code", "known_error": "In our tests on over 100 crystals, our DFT code's and VASP's mean charges of an element differed by 0.01 e in the median, and by about 0.3 e at most, in perchlorates, where our DFT code's match a calculation with all the electrons."}, "notes": ["A Bader charge is not an oxidation state: in a salt it's usually smaller, and in an alloy it also counts how the atoms share the space.", "Our own script averages the atoms' charges, and gives any maximum of the density on a bond between two like atoms of a non-metal or metalloid to those atoms.", "The values leave out spin–orbit coupling.", "The remaining notes are on the crystal's structure and ground state.", "Nearly all the compounds of Ra from which the hull is built are copies of like elements' compounds, so a missing competing phase is likelier than usual.", "The gap in r²SCAN+rVV10 is typically 20 to 30% too narrow, by our tests."], "values": {"mean_charges_e": {"Ra": 1.36, "Sr": 1.37, "Sb": -2.05}, "mean_basin_volumes_Å3": {"Ra": 36.8, "Sr": 24.2, "Sb": 66.9}}, "structure": {"cell": {"a": 5.447, "c": 8.529}, "sites": [["Ra", "1a", 0, 0, 0], ["Sr", "2d", "1/3", "2/3", 0.3556], ["Sb", "2d", "1/3", "2/3", 0.7557]], "relaxed_in": "r²SCAN+rVV10", "starting_structure": "a guess, made by putting other elements into another crystal's structure, with its cell estimated from like compounds, by learned potentials and a fit to DFT's volumes"}, "ground_state": {"method": "r²SCAN+rVV10", "program": "our DFT code", "energy_above_hull_meV_per_atom": 0, "magnetic_order": "none"}, "run_times": {"this_property": ["Our DFT code, r²SCAN+rVV10 single point with Bader charges (5 atoms, 240 k-points): 21 s on 4 vCPUs (Intel Xeon)."]}}